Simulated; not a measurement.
{"formula": "LaPdAl2Ge", "space_group": "I4mm", "property": "Bader charges", "method": {"name": "r²SCAN, with Bader's analysis of the density", "program": "our DFT code", "known_error": "In our tests on over 100 crystals, our DFT code's and VASP's mean charges of an element differed by 0.01 e in the median, and by about 0.3 e at most, in perchlorates, where our DFT code's match a calculation with all the electrons."}, "notes": ["A Bader charge is not an oxidation state: in a salt it's usually smaller, and in an alloy it also counts how the atoms share the space.", "Our own script averages the atoms' charges, and gives any maximum of the density on a bond between two like atoms of a non-metal or metalloid to those atoms.", "Electrons between the atoms, as in an electride, count as an atom's unless the density has a maximum there."], "structure": {"cell": {"a": 4.277, "c": 10.934}, "sites": [["La", "2a", 0, 0, 0], ["Pd", "2a", 0, 0, 0.3498], ["Al", "4b", 0, 0.5, 0.2389], ["Ge", "2a", 0, 0, 0.5805]], "relaxed_in": "r²SCAN", "starting_structure": "a guess, made by putting other elements into another crystal's structure, and relaxing or resizing it with learned potentials"}, "values": {"mean_charges_e": {"La": 1.48, "Pd": -2.71, "Al": 1.44, "Ge": -1.65}, "mean_basin_volumes_Å3": {"La": 22.2, "Pd": 30.8, "Al": 10.2, "Ge": 26.7}}, "ground_state": {"method": "r²SCAN", "program": "our DFT code", "energy_above_hull_meV_per_atom": 0, "magnetic_order": "none"}, "run_times": {"this_property": ["Our DFT code, r²SCAN single point with Bader charges (5 atoms, 864 k-points): 19 s on 4 vCPUs (AMD EPYC)."]}}